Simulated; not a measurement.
{"property": "local vibrational modes of a defect", "host": "monoclinic ZrO₂", "formula": "ZrO2", "defect": "Si on a site of Zr", "symbol": "Si_Zr", "charge": "0", "space_group_of_the_host": "P2_1/c", "series": ["Local modes of an atom on a site of Zr in monoclinic ZrO₂", "Local modes of Si_Zr in monoclinic ZrO₂, by charge", "Local modes of Si_Zr(0) across hosts"], "method": "Every value is calculated by DFT, and not measured, in the plane-wave PAW program VASP 6.6.1, and is in the meta-GGA r²SCAN unless it's under another method's name. The cell has 72 sites, on the lattice of r²SCAN in our DFT code, with one mean-value k-point, a cutoff of 500 eV and the PAW files O_GW_new, Si and Zr_sv_GW. Each run began with a rough one in PBEsol. The form and spin that it starts from were the lowest at this charge in HSE06, in a search of many sites, shapes and spins in our DFT code, on an earlier build, in which this charge is stable for some Fermi levels. That leaves out states whose carrier spreads into the host's bands. Such a search misses a lower form in about 4% of cases. r²SCAN relaxed that start, and moved the light atom (Si#1) by ±0.02 Å along three axes. The other force constants began as the perfect supercell's in r²SCAN, with guessed springs for new bonds. Those that a local mode needs were then calculated, by further moves along it, until at least 95% of it lay along calculated moves. That analysis is by our own code. To compare methods, the screened hybrid HSE06 and the GGAs PBEsol and RPBE were each set to relax the defect in that cell, and to move it there along the highest of those modes, up to three (only the highest of a degenerate set), allowing for a small change in their shape. All keep that one lattice. Each method's own would change its values. There is no dispersion term, spin–orbit coupling, temperature or zero-point expansion of the lattice.", "lab_check": "For modes of heavier atoms, r²SCAN passed a check against 45 measured lines in semiconductors, with none in an oxide. It found no mode for one. Its harmonic values of the rest were 2.0% off on average and 9% at worst, and its changes between defects in one host were 8% off, with the right sign in 269 of the 270 that were over 3%. HSE06 was about 2% off, and PBEsol and RPBE 3 to 4% too low. Over both H and heavier atoms, 45 isotope shifts were 4.6% off. Most of the measured lines were read in abstracts, reviews and tables, and no mode in a gap of the host's bands was among them.", "known_error": "In 95 defects in oxides, nitrides and other crystals with wide gaps, a cell of about twice this size changed local modes by 0.5% on average and 2.6% at most, but for one that relaxed otherwise. A 2×2×2 k-mesh changed those of about 120 defects by 0.2% on average and 3% at most. Harder PAW files at 950 eV changed 115 defects' modes by 0.5% on average and 7% at most. Moving every atom changed three defects' by at most 0.2%. A mode near a band's edge can count as local in one cell and not in another, and one can be missed if it's weakly localised, above all in a gap, or if it lies mostly on a displaced neighbour. Under 1,000 cm⁻¹ HSE06's values, which come from its forces, are now and then rough. ", "definitions": "A local mode here lies outside the perfect crystal's phonon bands (over 1% above their top, or in a gap and 2.5% clear of them), and has at least 30% of its kinetic energy on the light atoms and their neighbours. The defect's other atoms may have modes of their own, which are given apart, and only where they were calculated and lie over 2% above the bands. The point group is that of the atoms within about 3 Å of the defect, to 0.05 Å. Modes that it makes degenerate are given as one, at their mean, since the cell's shape and its k-points can split them, and can lower the point group too. Wavenumbers are harmonic unless they're called anharmonic, and are for each element's commonest isotope. Whether a mode shows in infrared absorption or Raman scattering isn't calculated. A light atom's force constants and own wavenumbers are with every other atom held, along its three principal axes, and aren't lines of a spectrum. Its quartiles are those of the wavenumbers among which its kinetic energy along that axis is shared once all atoms move. Inside the host's bands these are rough, since they rest mostly on the perfect crystal's force constants, and are no sharp lines. A small v is a vacancy.", "notes": ["In the search r²SCAN preferred a somewhat different structure, so in r²SCAN this one may be metastable."], "structure_in_r²SCAN": {"shape": "One Si lies 0.74 Å from a 7-fold site of Zr, with 4 O at 1.64 to 1.71 Å.", "point_group": "C1", "atoms_Å": {"Si#1": "0.000 0.000 0.000", "O#2": "-0.633 -1.058 1.077", "O#3": "-0.507 -0.471 -1.512", "O#4": "-0.996 1.335 0.071", "O#5": "1.592 -0.505 -0.351"}, "largest_force_left_eV/Å": 0.009}, "electrons_in_r²SCAN": {"net_spin_μB": 0, "least_gap_within_one_spin_at_the_k_point_eV": 4.36, "energies_of_other_net_spins_above_it_unrelaxed_eV": {"2 μB": 4.39}}, "top_of_the_host's_phonon_bands_in_r²SCAN": "806 cm⁻¹, from the force constants of a perfect cell of 144 sites. Those lack the long-range field of the longest longitudinal optical waves, which may lie higher, or in a gap. Without that field a gap among the optical bands can also close, and a mode in it then isn't listed.", "local_modes": [{"r²SCAN_wavenumber_cm⁻¹": 904, "degeneracy": 1, "lies": "12% above the host's phonon bands", "motion": "It mainly stretches O#2–Si#1.", "shares_of_its_kinetic_energy": {"O#2": 0.59, "Si#1": 0.31, "O#3": 0.02}, "moves_for_a_longest_of_1": {"Si#1": "0.13 0.29 -0.45", "O#2": "-0.35 -0.64 0.68", "O#3": "0.06 0.05 0.17"}, "changes_of_bonds_with_those_moves": {"Si#1–O#2": 1.53, "Si#1–O#3": -0.47, "Si#1–O#4": -0.13, "Si#1–O#5": -0.13}, "isotopes_in_r²SCAN": [{"change": "³⁰Si in place of ²⁸Si at Si#1", "wavenumber_cm⁻¹": 895, "shift_cm⁻¹": -9.1}, {"change": "¹⁸O in place of ¹⁶O at O#2", "wavenumber_cm⁻¹": 878, "shift_cm⁻¹": -26.0}], "by_method_cm⁻¹": {"r²SCAN": 904, "HSE06": 919, "PBEsol": 872, "RPBE": 859}, "methods'_range_as_%_of_their_mean": 6.7}, {"r²SCAN_wavenumber_cm⁻¹": 855, "degeneracy": 1, "lies": "6% above the host's phonon bands", "shares_of_its_kinetic_energy": {"O#3": 0.41, "O#4": 0.29, "Si#1": 0.18, "O#2": 0.06}, "moves_for_a_longest_of_1": {"Si#1": "0.40 -0.13 0.27", "O#2": "-0.15 -0.26 0.25", "O#3": "-0.26 -0.34 -0.90", "O#4": "-0.45 0.70 0.11"}, "changes_of_bonds_with_those_moves": {"Si#1–O#2": 0.29, "Si#1–O#3": 1.33, "Si#1–O#4": 1.16, "Si#1–O#5": -0.31}, "isotopes_in_r²SCAN": [{"change": "³⁰Si in place of ²⁸Si at Si#1", "wavenumber_cm⁻¹": 850, "shift_cm⁻¹": -4.8}], "by_method_cm⁻¹": {"r²SCAN": 855, "HSE06": 867, "PBEsol": 823, "RPBE": 823}, "methods'_range_as_%_of_their_mean": 5.2}, {"r²SCAN_wavenumber_cm⁻¹": 835, "degeneracy": 1, "lies": "4% above the host's phonon bands, but so near them that the longest longitudinal optical waves, which the cell lacks, may reach it", "shares_of_its_kinetic_energy": {"Si#1": 0.35, "O#3": 0.22, "O#4": 0.18, "O#5": 0.12}, "moves_for_a_longest_of_1": {"Si#1": "0.43 -0.72 -0.44", "O#2": "0.09 0.19 -0.18", "O#3": "0.36 0.28 0.89", "O#4": "-0.47 0.77 0.15", "O#5": "-0.70 0.24 0.02"}, "changes_of_bonds_with_those_moves": {"Si#1–O#2": -0.29, "Si#1–O#3": -1.47, "Si#1–O#4": 1.76, "Si#1–O#5": -1.44}, "isotopes_in_r²SCAN": [{"change": "³⁰Si in place of ²⁸Si at Si#1", "wavenumber_cm⁻¹": 825, "shift_cm⁻¹": -9.7}], "by_method_cm⁻¹": {"r²SCAN": 835, "HSE06": 852, "PBEsol": 804, "RPBE": 799}, "methods'_range_as_%_of_their_mean": 6.5}], "light_atoms_in_r²SCAN": [{"atom": "Si#1", "neighbours_Å": {"O#2": 1.637, "O#3": 1.663, "O#4": 1.667, "O#5": 1.707}, "principal_axes": [{"axis": "0.33 -0.67 0.67", "force_constant_eV/Å²": 41.4, "own_wavenumber_cm⁻¹": 634, "quartiles_cm⁻¹": [350, 560, 850]}, {"axis": "0.69 -0.31 -0.66", "force_constant_eV/Å²": 39.5, "own_wavenumber_cm⁻¹": 620, "quartiles_cm⁻¹": [380, 570, 830]}, {"axis": "0.64 0.68 0.35", "force_constant_eV/Å²": 27.2, "own_wavenumber_cm⁻¹": 514, "quartiles_cm⁻¹": [200, 400, 690]}]}], "bonds_by_method_Å": {"mean from Si#1 to O#2, O#3 and O#4": {"r²SCAN": 1.655, "HSE06": 1.651, "PBEsol": 1.669, "RPBE": 1.674}}, "host_crystal": {"primitive_cell_Å": ["5.1534 0.0000 -0.0098", "0.0000 5.2249 0.0000", "-0.8617 0.0000 5.2606"], "supercell_matrices": {"72 sites": [[-1, 1, 1], [-1, -1, 1], [1, 0, 2]]}}, "run_times": ["r²SCAN relaxation, force constants and local modes, in VASP, in the small cell (72 atoms): 2,979 s on 16 vCPUs (Intel Xeon).", "HSE06 relaxation and displacements, in VASP, in the small cell (72 atoms): 4,340 s on 32 vCPUs (AMD EPYC).", "PBEsol relaxation and displacements, in VASP, in the small cell (72 atoms): 604 s on 16 vCPUs (AMD EPYC).", "RPBE relaxation and displacements, in VASP, in the small cell (72 atoms): 559 s on 16 vCPUs (AMD EPYC).", "r²SCAN single point at another spin, in VASP, in the small cell (72 atoms): 297 s on 16 vCPUs (AMD EPYC)."]}